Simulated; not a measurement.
{"film": "amorphous Ga–Sn oxide (Ga:Sn = 1:1)", "defect": "an oxygen vacancy", "series": "Oxygen vacancies in amorphous Ga–Sn oxide (Ga:Sn = 1:1), from site to site", "method": "Plane-wave PAW DFT in our DFT code, at the one k-point (¼, ¼, ¼) and at the film's own fixed lattice. r²SCAN found the structures, with the middle of a smooth cutoff at 330 eV in the searches and then at 540 eV. HSE06, DD-PBE0 and HISS are single points at those structures, at 510 eV. DD-PBE0 has 1/ε∞ = 0.279 of exact exchange, by the film's calculated ε∞, and HISS is a double range-separated hybrid. An even number of electrons was relaxed without spin, and then tested for a lower magnetic state in r²SCAN, but in the hybrids only at saddles with a narrow gap. \"HSE06, relaxed\" is no single point, but has each structure converged again in HSE06. At each charge DFT relaxed starting structures about the site, and for a full shell that stayed there a learned potential proposed more. The lowest form at the site was taken, which needn't be the lowest in the cell. Where hops were searched, it then settled, step by step, into any lower minimum that it reaches with its electrons kept, either over less than 0.2 eV or, if that minimum is no hop away, by a way no higher than its lowest hop. Values are for the settled form unless they say otherwise. A vacancy lies at that O site of the perfect film which is left over when all O are matched to those by the least movement, so it can move while trapped electrons stay on some of the same metals. An ionised one often settles at another site, and its main level then includes that move. Annealing, which wasn't done, would let an ionised one find lower sites and the glass close up further about it, and so raise its levels. Where no other start held two electrons, some moved metals or an O by 1 to 3 Å to make room for them, and how fast such a form arises is unknown. A hop moves an O or H by over 1.5 Å to another site, or changes what an H is bonded to. It keeps any trapped electrons at every minimum and saddle on its way, and in r²SCAN has a barrier back of at least 0.15 eV. Its barrier is r²SCAN's highest saddle over the start, with no zero-point energy or correction for images. Where it has several, those within 0.1 eV of that one were tested too, and some lower ones, as where its prefactor is large. Its rate adds the waiting time over any of them that lengthens the wait by a quarter or more in some method. An untested one may still be the slowest. A rate is along that one way, and counts no time in any minimum but the start. A hop's end may fall further. A single hop may be undone, so these aren't the activation energies of diffusion. Climbing-image nudged elastic bands (NEBs) ran towards the likeliest neighbouring minima. A saddle was sought at each hump, and any that converged was relaxed down both sides, until saddles, or NEBs with no hump, joined the two ends, or a few rounds had run. The lowest hops found are given, with each sort of end in turn. Rates are from harmonic transition-state theory with quantum modes and no thermal expansion, times Skodje and Truhlar's tunnelling factor for a parabolic barrier. A prefactor is one saddle's rate divided by exp(−barrier/kT), so it includes the zero-point energy, which the barrier leaves out. Every method's rate has r²SCAN's prefactor, in which any other mode within 15 cm⁻¹ of zero counts as 15. The modes are the whole cell's, at the lower cutoff. Structures and charges are r²SCAN's. A metal counts as bonded to O and to H within 2.35 and 2.2 Å for Ga and 2.6 and 2.35 Å for Sn. A bond to O is broken or made if it passes that by 0.15 Å on both sides. Coordinates are in Å from the O, the vacant site, the H or the middle of two H.", "film's_making": "The film is modelled by 6 cubic and periodic cells of 154 atoms, with no surface and no hydrogen of their own. They're fully oxidised (Ga at +3, Sn at +4), so no cation dopes them, and they have no carriers. A learned potential cooled each from a melt, at 30 K/ps from 1,900 to 700 K, at no pressure. Its cations began mixed at random, and cells so small can't show whether they would separate. r²SCAN relaxed the cells to zero pressure, though a cube keeps a shear stress, mostly of 1 to 2 GPa, and aged them: it put a vacancy (neutral, and +2) or a proton at each O, or a hydride beside each metal atom, relaxed, undid that and relaxed again, and kept forms that were over 0.04 eV lower with no O–O or metal–metal bond. A wider search can still find lower ones. A sputtered or ALD film isn't made so, and its structure may differ.", "known_errors": "A random sample of defects was repeated, across some tens of amorphous oxides of In or Sn with various other cations. At the same structures, 55 r²SCAN barriers differed in VASP by 0.04 eV (root mean square; 5% of their mean). Against the RPA at the same structures, 227 barriers differed by 14% of their mean in r²SCAN, 8% in HSE06, 7% in DD-PBE0 and 18% in HISS (root mean squares). On average r²SCAN's were 7% lower, and HISS's 7% higher. The following tests are of the same methods in amorphous In–Ga–Zn oxides, and not in this film. At 34 sites r²SCAN's search was repeated with twice the effort and another seed. Of their 50 lowest barriers, 37 stayed within 0.05 eV. The rest moved by a median of 24%, and three several-fold, mostly as the defect began in another form. At the full cutoff and with opposite finite differences, 12 hops' r²SCAN prefactors moved by 0.08 of a decade (root mean square; 20%), but the harmonic approximation itself wasn't tested. Converged again in cells eight times as large, in r²SCAN at the lower cutoff, 61 barriers moved by 0.10 eV (root mean square; 12% of their mean), and most where the defect rearranges the film widely. Nine more had saddles whose filled level lay over r²SCAN's conduction edge or within 0.3 eV of it, and at least four of those ionised. Even with their electrons kept at the defect, the nine fell by 25% on average (17% in HSE06 at those structures), and two by over 75%. ", "lab_check": "Nothing that this method gives for defects in this film has been checked against measurements. Against six measured amorphous oxides with Sn or Mg, HSE06's gaps were on average 31% too narrow, and HISS's and DD-PBE0's 12 and 15% off (root mean squares). What follows is of the same method in oxides of In, Ga and Zn alone. We found no measured barrier or rate that is known to be this defect's, so these values are unchecked. Models of films' anneals and transistors' drift that were built on like calculations have missed their tests against measurements.", "cell": {"atoms": "Ga28 Sn28 O98", "side_Å": 12.46, "film's_density_g/cm³": 5.95}, "site": "cell 2, site 65 (GaSn2), an O that was chosen at random, apart from its cell's others", "charges": [{"charge": "+2", "start": {"vacant_O_site_in_the_perfect_film": {"its_metals_(and_how_many_O_each_has)": "Ga at 1.85 Å (4 O), Sn at 2.07 Å (6 O), Sn at 2.09 Å (6 O)", "Bader_charge_e": -1.32, "electron's_potential_energy_over_the_mean_at_O_eV": -0.19}}, "search": "14 relaxations at neighbouring places, 47 NEBs and 63 saddles", "hops": [{"hop": "the vacancy moves", "saddles_on_the_way": 2, "at_the_highest": "a rearrangement on the way", "film's_change": {"furthest_move": "O by 2.01 Å", "move_over_0.5_Å": "4 O", "bonds_broken": "3 Ga–O and 1 Sn–O", "bonds_made": "2 Ga–O and 1 Sn–O"}, "saddle": {"its_unstable_mode_moves_most": "O", "moving_O's_metals": "Sn at 1.94 Å (6 O), Sn at 2.00 Å (6 O)", "atoms_within_3.5_Å_of_the_moving_O_xyz": "O 0.00 0.00 0.00; Sn 0.88 1.62 0.57; Sn -0.13 -1.76 -0.95; O -1.76 -0.71 -1.76; O -1.34 -2.09 0.77; O -1.09 2.17 1.09; Ga -0.50 -1.28 2.31; Ga -1.32 1.03 -2.24; O 2.64 1.05 -0.42; O 1.35 -1.15 -2.28; O 1.66 1.00 2.28; O 1.39 -2.89 -0.06; O -1.21 0.27 2.99; Ga -2.50 1.08 1.88; Ga 2.57 0.20 -2.09", "imaginary_wavenumber_cm⁻¹": 175}, "end": {"metals_about_the_emptied_site": "Ga2Sn"}, "end_over_the_start_eV": {"r²SCAN": -0.06, "HSE06": -0.11, "DD-PBE0": -0.12, "HISS": -0.17, "HSE06, relaxed": -0.1}, "barrier_eV": {"r²SCAN": 0.64, "HSE06": 0.67, "DD-PBE0": 0.68, "HISS": 0.72, "HSE06, relaxed": 0.67}, "barrier's_range_across_methods": {"eV": 0.08, "percent_of_their_mean": 12}, "zero-point_change_eV": -0.02, "rates": {"100 °C": {"prefactor_THz": 6.5, "log10_of_the_rate_per_second": {"r²SCAN": 4.2, "HSE06": 3.8, "DD-PBE0": 3.6, "HISS": 3.1, "HSE06, relaxed": 3.8}, "range_in_decades": 1.1}, "250 °C": {"prefactor_THz": 6.4, "log10_of_the_rate_per_second": {"r²SCAN": 6.6, "HSE06": 6.4, "DD-PBE0": 6.3, "HISS": 5.8, "HSE06, relaxed": 6.4}, "range_in_decades": 0.8}, "400 °C": {"prefactor_THz": 6.3, "log10_of_the_rate_per_second": {"r²SCAN": 8.0, "HSE06": 7.8, "DD-PBE0": 7.7, "HISS": 7.4, "HSE06, relaxed": 7.8}, "range_in_decades": 0.6}}}, {"hop": "the vacancy moves", "saddles_on_the_way": 3, "film's_change": {"furthest_move": "O by 2.50 Å", "move_over_0.5_Å": "12 O, 1 Ga and 2 Sn", "bonds_broken": "4 Ga–O and 5 Sn–O", "bonds_made": "6 Ga–O and 4 Sn–O"}, "saddle": {"its_unstable_mode_moves_most": "O", "moving_O's_metals": "Sn at 2.07 Å (6 O), Sn at 2.15 Å (6 O)", "atoms_within_3.5_Å_of_the_moving_O_xyz": "O 0.00 0.00 0.00; Sn -1.50 -0.09 -1.42; Sn 0.84 0.81 1.81; Ga 1.71 -1.09 -1.61; O 0.28 -0.01 -2.61; O -2.72 -0.55 0.14; Ga -2.15 0.17 1.83; O -0.21 2.44 1.46; O -0.63 -0.10 2.83; O 2.59 0.94 0.92; O -1.25 2.03 -1.80; O 1.01 -2.71 -0.90; O 1.14 2.71 -1.03; O -1.29 -2.05 -2.13; O -0.89 -2.69 1.54; O 1.81 -0.82 2.61; Ga 0.90 1.77 -2.63; Sn -0.74 3.23 -0.25; Ga 3.09 -1.07 1.23", "imaginary_wavenumber_cm⁻¹": 137}, "end": {"metals_about_the_emptied_site": "GaSn2"}, "end_over_the_start_eV": {"r²SCAN": -1.13, "HSE06": -0.87, "DD-PBE0": -0.84, "HISS": -0.69, "HSE06, relaxed": -0.85}, "barrier_eV": {"r²SCAN": 0.73, "HSE06": 1.06, "DD-PBE0": 1.09, "HISS": 1.3, "HSE06, relaxed": 1.02}, "barrier's_range_across_methods": {"eV": 0.57, "percent_of_their_mean": 55}, "zero-point_change_eV": -0.1, "rates": {"100 °C": {"prefactor_THz": 140.0, "log10_of_the_rate_per_second": {"r²SCAN": 4.3, "HSE06": -0.1, "DD-PBE0": -0.6, "HISS": -3.4, "HSE06, relaxed": 0.3}, "range_in_decades": 7.7}, "250 °C": {"prefactor_THz": 88.0, "log10_of_the_rate_per_second": {"r²SCAN": 6.9, "HSE06": 3.8, "DD-PBE0": 3.5, "HISS": 1.4, "HSE06, relaxed": 4.1}, "range_in_decades": 5.5}, "400 °C": {"prefactor_THz": 72.0, "log10_of_the_rate_per_second": {"r²SCAN": 8.4, "HSE06": 5.9, "DD-PBE0": 5.7, "HISS": 4.1, "HSE06, relaxed": 6.2}, "range_in_decades": 4.3}}}, {"hop": "the vacancy moves", "saddles_on_the_way": 2, "film's_change": {"furthest_move": "O by 3.03 Å", "move_over_0.5_Å": "6 O and 1 Ga", "bonds_broken": "4 Ga–O and 2 Sn–O", "bonds_made": "2 Ga–O and 5 Sn–O"}, "saddle": {"its_unstable_mode_moves_most": "O", "moving_O's_metals": "Ga at 1.83 Å (4 O), Sn at 2.08 Å (6 O), Ga at 2.13 Å (5 O)", "atoms_within_3.5_Å_of_the_moving_O_xyz": "O 0.00 0.00 0.00; Ga 0.46 -1.61 0.73; Sn 1.27 1.54 -0.56; Ga -1.82 1.04 0.37; O -0.59 2.36 -0.23; O -0.62 -2.43 -0.76; O 2.34 1.04 1.07; O -2.74 -0.64 0.67; O 0.94 1.34 -2.54; Sn 0.35 -1.80 -2.43; O 1.89 -1.53 1.87; O -0.69 -2.43 1.89; O -1.17 -0.55 -2.94; Ga -2.41 -2.32 -0.14", "imaginary_wavenumber_cm⁻¹": 75}, "end": {"metals_about_the_emptied_site": "Ga3"}, "end_over_the_start_eV": {"r²SCAN": -0.28, "HSE06": -0.21, "DD-PBE0": -0.2, "HISS": -0.13, "HSE06, relaxed": -0.18}, "barrier_eV": {"r²SCAN": 0.86, "HSE06": 1.03, "DD-PBE0": 1.07, "HISS": 1.29, "HSE06, relaxed": 1.05}, "barrier's_range_across_methods": {"eV": 0.43, "percent_of_their_mean": 41}, "zero-point_change_eV": -0.06, "rates": {"100 °C": {"prefactor_THz": 25.0, "log10_of_the_rate_per_second": {"r²SCAN": 1.8, "HSE06": -0.5, "DD-PBE0": -1.1, "HISS": -4.1, "HSE06, relaxed": -0.8}, "range_in_decades": 5.9}, "250 °C": {"prefactor_THz": 20.0, "log10_of_the_rate_per_second": {"r²SCAN": 5.0, "HSE06": 3.4, "DD-PBE0": 3.0, "HISS": 0.8, "HSE06, relaxed": 3.2}, "range_in_decades": 4.2}, "400 °C": {"prefactor_THz": 18.0, "log10_of_the_rate_per_second": {"r²SCAN": 6.8, "HSE06": 5.5, "DD-PBE0": 5.2, "HISS": 3.6, "HSE06, relaxed": 5.4}, "range_in_decades": 3.3}}}]}, {"charge": "0", "start": {"vacant_O_site_in_the_perfect_film": {"its_metals_(and_how_many_O_each_has)": "Ga at 1.85 Å (4 O), Sn at 2.07 Å (6 O), Sn at 2.09 Å (6 O)", "Bader_charge_e": -1.32, "electron's_potential_energy_over_the_mean_at_O_eV": -0.19}, "trapped_electrons": {"of_the_highest_filled_level": "Sn with 4 O has 22% (and gains 0.84 e), Sn with 5 O has 11% (and gains 0.40 e)", "closest_of_those_metals": "Sn–Sn at 2.99 Å, against 3.69 in the perfect film"}}, "search": "15 relaxations at neighbouring places, 14 NEBs and 14 saddles", "ionising": "It can give electrons to the conduction band. In r²SCAN the lowest such way found has its top 0.72 eV over the start. That is only an upper bound, and has no rate, since the band lies well over its true edge at this k-point.", "hops": "None with a converged saddle and its electrons trapped all the way was found within about 3.5 eV, which doesn't show that there is none.", "notes": ["The search went on past any minimum in which its electrons stayed on the same two metals, or in the same lone pair of a Sn, Sb or Ge, and counted that as its own site."]}], "note_on_the_runs": "A run of rough relaxations has up to four, with the time of all and the steps of the longest.", "run_times": ["rough r²SCAN relaxations of a search, in our DFT code, 8 runs (153 atoms): 373 to 972 s each on 4 vCPUs (AMD EPYC, Intel Xeon).", "rough r²SCAN bands, with their saddles and descents, in our DFT code, 61 runs (153 atoms): 323 to 4,954 s each on 4 vCPUs (AMD EPYC, Intel Xeon).", "r²SCAN saddle search and single point, in our DFT code, 4 runs (153 atoms): 211 to 610 s each on 8 vCPUs (AMD EPYC, Intel Xeon).", "single points in HSE06, DD-PBE0, HISS, with the search for lower states, in our DFT code, 6 runs (153 atoms): 549 to 833 s each on 16 vCPUs (AMD EPYC, Intel Xeon).", "HSE06 saddle search and single point, in our DFT code, 3 runs (153 atoms): 517 to 1,641 s each on 16 vCPUs (AMD EPYC).", "r²SCAN relaxation and single point, in our DFT code, 3 runs (153 atoms): 203 to 448 s each on 8 vCPUs (AMD EPYC, Intel Xeon).", "HSE06 relaxation and single point, in our DFT code, 3 runs (153 atoms): 318 to 332 s each on 16 vCPUs (AMD EPYC).", "the whole cell's rough r²SCAN force constants, by finite differences, in our DFT code, 4 runs (153 atoms): 140 to 145 s each on one H100."]}